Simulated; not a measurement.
{"formula": "LaNi6As4", "space_group": "P-6m2", "property": "orbital make-up of the electronic states", "method": {"name": "r²SCAN, with Löwdin's projections of the states", "program": "our DFT code", "known_error": "In our tests on 61 crystals, our DFT code and VASP agreed within 0.05 eV on a centre and 1 point on a share nine times in ten, but another choice of orbitals often changes a share by 10 to 60% of itself, and typically moves a centre by 0.1 eV, or by 0.3 for an early metal's d and 0.7 for a metal's p."}, "notes": ["Our DFT code projects the states on free atoms' orbitals, made orthogonal by Löwdin's method, and our own script averages over energy, so counts and shares are approximate.", "A shell's centre is the mean energy of the middle 80% of its filled states, over all its element's atoms, and its marks are the means around their 10% and 90% points. Its count includes its share of the bonds, so a formally empty shell has one too.", "Energies are from the Fermi level, and states are counted down to −12 eV, or −17 for La 5d, As 4s and As 4p. A shell may have gaps between its marks, so its centre is a mean and needn't be a level. Weight in a distant band can pull a mark far out, and the centre too.", "Densities of states are of both spins, and are converged to about 5%, except beside narrow peaks and in dips. Those at the Fermi level are averaged over about 0.1 eV, so beside a steep edge they take in its tail.", "The rest of the states lies in shells that aren't named, such as most elements' outer s, or in no orbital, as between the atoms. Most metals' empty p shells aren't projected on, so their neighbours' counts and shares take in part of that weight.", "The d shell of La is wide enough to take in part of the neighbours' states, so its weight in the filled states and at the Fermi level can be too high.", "The f shell of La is empty in the free atom, so its count is mixed in from other states, and its weight in the filled states and at the Fermi level depends much on the projection."], "values": {"filled_shells": {"La 5d": {"electrons_per_atom": 2.5, "centre_eV": null, "lower_mark_eV": null, "upper_mark_eV": -0.6}, "La 4f": {"electrons_per_atom": 0.2, "centre_eV": -2.43, "lower_mark_eV": -5.8, "upper_mark_eV": -0.4}, "Ni 3d": {"electrons_per_atom": 8.9, "centre_eV": -2.13, "lower_mark_eV": -3.9, "upper_mark_eV": -0.9}, "As 4s": {"electrons_per_atom": 1.6, "centre_eV": -12.22, "lower_mark_eV": -13.7, "upper_mark_eV": -7.6}, "As 4p": {"electrons_per_atom": 3.7, "centre_eV": -4.82, "lower_mark_eV": -7.0, "upper_mark_eV": -1.6}}, "states_at_the_fermi_level_per_eV_per_atom": 0.46, "mean_states_per_eV_per_atom_in_ranges_from_the_fermi_level": {"−1.5 to 0 eV": 0.89, "−0.3 to 0 eV": 0.56, "0 to 0.3 eV": 0.55, "0 to 1.5 eV": 0.47}, "shares_at_the_fermi_level_percent": {"Ni 3d": 61, "As 4p": 23, "La 5d": 6, "As 4s": 4, "La 4f": 2, "the rest": 5}, "states_at_the_fermi_level_per_eV_per_atom_of_its_element": {"La 5d": 0.28, "La 4f": 0.082, "Ni 3d": 0.51, "As 4s": 0.053, "As 4p": 0.29}}, "structure": {"cell": {"a": 6.838, "c": 3.851}, "sites": [["La", "1a", 0, 0, 0], ["Ni", "3j", 0.5397, 0.4603, 0], ["Ni", "3k", 0.2072, 0.7928, 0.5], ["As", "1c", "1/3", "2/3", 0], ["As", "3k", 0.8084, 0.1916, 0.5]], "relaxed_in": "r²SCAN", "starting_structure": "a guess, made by putting other elements into a known structure and scaling its cell"}, "ground_state": {"method": "r²SCAN", "program": "our DFT code", "energy_above_hull_meV_per_atom": 115, "magnetic_order": "none"}, "notes_on_the_results": {"notes": ["Part of La 5d lies far down, among the s bands, which pull its lower mark down to −10.2 eV, and can pull its centre too, which comes out at −3.68 eV, so neither is given as a value.", "Within 1.5 eV of the Fermi level the density of states, per eV and atom and averaged over about 0.1 eV, is highest (1.80) at the lower end of that range. Within 1.5 eV of the Fermi level it is lowest (0.30) at +1.45 eV."]}, "run_times": {"this_property": ["Our DFT code, r²SCAN single point with density of states (11 atoms, 324 k-points, 2,057-point k-mesh for the density of states): 36 s on 16 vCPUs (AMD EPYC)."]}}